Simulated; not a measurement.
{"material": "R-3m B₆As(10-11) on I-42m NiSi₃P₄(102)", "family": "junctions of semiconductors and insulators", "design": {"substrate": "NiSi3P4", "film": "B6As", "fit": 1}, "method": "One abrupt interface between two stoichiometric slabs in vacuum, at 0 K, with the film strained to the substrate. Indices are on the axes of each space group's standard setting. Each crystal was relaxed beforehand in r²SCAN+rVV10 in VASP. The learned potential PET-MAD ranked its faces and endings, and with D3 chose the arrangement, and but for magnetic metals and some other magnets set the film's thinning and inner displacements and each slab's far face, which DFT holds as they are. r²SCAN+rVV10 in our DFT code (PAW, 480 eV, dipole correction) relaxed up to 6 Å on each side of the interface, and the same atoms of each slab alone, for up to three pairs of endings. The values are those of the pair with the highest work of separation less the cost of its two cuts, which is the potential's less what the bare slabs gain in DFT. Band edges are those of the unstrained bulk crystals in HSE06, plus any spin–orbit shift from r²SCAN in VASP, lined up by the atoms' potentials in each slab's middle, and followed to the interface along any field there.", "check_against_measurements": {"summary": "The valence offsets were compared with published measurements on 103 pairs, whatever face was measured, and the conduction offsets on 40, many of them derived from measured gaps. They were 0.91 and 0.93 eV off (root mean square). Half of the valence offsets were within 0.38 eV, but 19 missed by over 1 eV, and the worst by 3.9 eV. Sorted afterwards, those with a face that is said to be made neutral by a partly filled plane, or with a warning of a field, did no better than predicting no change, and those with a gap of over 6 eV were about 1.2 eV off. The work and the dipole are unchecked. About a fifth of the library was added after this comparison: most of its magnets, ordered alloys and semimetals, every crystal of over 24 atoms, and those with Pr, Nd or a noble gas.", "properties": {"valence offset": {"bar": "missed, with a mean error in a change of 0.92 eV, against a bar of 0.35 and 1.76 for predicting no change", "least_change_taken_as_resolved": "0.95 eV"}, "conduction offset": {"bar": "missed, with a mean error in a change of 0.70 eV, against a bar of 0.35 and 1.42 for predicting no change", "least_change_taken_as_resolved": "0.95 eV"}}}, "known_limit": "Our DFT code often warns that a k-mesh, which is shifted off Γ, lacks the crystal's symmetry. For 107 bulk crystals with that warning, the HSE06 gaps were within 0.1 eV of VASP's. Its effect on the slabs is untested.", "warnings": ["Nothing tests how far the two crystals would react in time, or whether this interface could be grown. Other faces, endings or oxygen contents can give very different values."], "caution": "Some of these results are doubtful; see the notes after them.", "substrate": {"formula": "NiSi3P4", "space_group": "I-42m", "lattice_lengths_A": [5.155, 5.155, 10.338], "face": "(102)", "cells_in_the_ending": 1, "outer_planes_before_relaxing": "NiSi₃P₄, NiSi₃P₄ at 1.9 Å", "on_the_relaxed_bare_face": "each element's outermost atom lies at a depth of 0.0 Å for P, 1.3 Å for Si and 1.3 Å for Ni", "hse06_gap_eV": 0.91, "r2scan_rvv10_gap_without_spin_orbit_coupling_eV": 0.42, "spin_orbit_coupling_included": false, "bare_ionisation_energy_eV": 5.51, "bare_electron_affinity_eV": 4.6}, "film": {"formula": "B6As", "space_group": "R-3m", "lattice_lengths_A": [6.13, 6.13, 11.879], "face": "(10-11)", "cells_in_the_ending": 1, "outer_planes_before_relaxing": "As, B₂ at 0.5 Å, B₂ at 1.1 Å, B₄ at 1.9 Å", "on_the_relaxed_bare_face": "each element's outermost atom lies at a depth of 0.0 Å for As and 0.8 Å for B", "note": "The lattice lengths are the unstrained crystal's, and the bare levels the strained film's.", "hse06_gap_eV": 3.39, "r2scan_rvv10_gap_without_spin_orbit_coupling_eV": 2.84, "spin_orbit_coupling_included": true, "bare_ionisation_energy_eV": 7.11, "bare_electron_affinity_eV": 3.72}, "fit": "3 cells of B₆As(10-11) on 1 of NiSi₃P₄(102), with [1-10-1] along [010], in 75.3 Å² and 272 atoms; the film is strained by −2.8% and −2.9% in the plane and +1.2% along its normal", "values": {"valence_offset_eV": -1.16, "conduction_offset_eV": 1.31, "work_of_separation_J_per_m2": 3.09, "shortest_distance_across_A": 1.97, "interface_dipole_eV": 0.43, "alignment": "straddling (type I), with the lower conduction edge in NiSi₃P₄ and the higher valence edge in NiSi₃P₄"}, "standard_errors": {}, "definitions": {"valence_offset_eV": "The film's valence edge less the substrate's.", "conduction_offset_eV": "The film's conduction edge less the substrate's.", "work_of_separation_J_per_m2": "The energy to part the interface into two relaxed slabs, with the film still strained.", "shortest_distance_across_A": "The shortest distance between an atom of the substrate and one of the film.", "interface_dipole_eV": "How far joining raises the film's levels against the substrate's, from where a common vacuum level puts them."}, "search": ["the learned potential PET-MAD, with D3's dispersion, relaxed 32 placings, and has a work of separation of 3.18 J/m² for this one", "NiSi₃P₄ ends, before relaxing and in one cell of its face, in NiSi₃P₄, NiSi₃P₄ at 1.9 Å", "B₆As ends, before relaxing and in one cell of its face, in As, B₂ at 0.5 Å, B₂ at 1.1 Å, B₄ at 1.9 Å"], "other_endings": [], "bonding": "shortest distance across 1.97 Å (B–Si, the film's atom first); contacts within 1.17 times their covalent radii and 0.7 Å of both atoms' shortest: B–Si 2.7 per nm² at 1.97–2.07 Å, B–P 4.0 per nm² at 1.98–2.09 Å, B–Ni 1.3 per nm² at 2.01 Å, As–Si 2.7 per nm² at 2.24–2.40 Å, As–P 2.7 per nm² at 2.27–2.31 Å, As–Ni 1.3 per nm² at 2.42 Å", "structure": {"cell_A": [[5.155, 0.0, 0.0], [0.0, 14.6, 0.0], [0.0, 0.0, 56.0]], "symbols": "P P Ni Si Si Si P P P P Ni Si Si Si P P P P Ni Si Si Si P P P P Ni Si Si Si P P P P Ni Si Si Si P P P P Ni Si Si Si P P P P Ni Si Si Si P P P P Ni Si Si Si P P P P Ni Si Si Si P P P P Ni Si Si Si P P P P Ni Si Si Si P P P P Ni Si Si Si P P P P Ni Si Si Si P P As B B B B B B B B B B B B As As B B B B B B B B B B B B As As B B B B B B B B B B B B As As B B B B B B B B B B B B As As B B B B B B B B B B B B As As B B B B B B B B B B B B As As B B B B B B B B B B B B As As B B B B B B B B B B B B As As B B B B B B B B B B B B As As B B B B B B B B B B B B As As B B B B B B B B B B B B As As B B B B B B B B B B B B As", "substrate_atoms": 104, "positions_from_the_learned_potential_A": [[1.27, 12.86, 7.33], [1.35, 5.44, 7.16], [0.56, 7.34, 7.88], [0.57, 0.31, 7.96], [0.4, 11.06, 8.43], [0.59, 3.49, 7.89], [1.14, 9.34, 7.25], [1.19, 1.85, 6.58], [3.93, 7.31, 9.03], [3.77, 0.26, 9.1], [2.15, 1.86, 8.88], [2.4, 9.0, 9.01], [2.52, 5.51, 9.0], [2.58, 12.91, 9.13], [3.75, 3.54, 9.07], [3.58, 10.94, 9.34], [1.27, 1.91, 10.9], [1.24, 9.18, 10.96], [0.06, 11.02, 10.81], [5.08, 3.7, 10.9], [5.07, 0.11, 10.94], [0.01, 7.29, 10.93], [1.22, 12.85, 10.96], [1.34, 5.46, 11.0], [3.91, 11.01, 12.68], [3.82, 3.77, 12.75], [2.58, 5.52, 12.76], [2.58, 12.82, 12.76], [2.58, 9.17, 12.76], [2.58, 1.87, 12.76], [3.82, 7.27, 12.78], [3.91, 0.03, 12.84], [1.33, 5.53, 14.51], [1.25, 12.89, 14.57], [0.0, 0.04, 14.59], [5.15, 7.34, 14.59], [5.15, 3.69, 14.59], [5.15, 10.99, 14.59], [1.25, 1.79, 14.6], [1.33, 9.15, 14.66], [3.91, 0.05, 16.33], [3.82, 7.41, 16.4], [2.58, 9.16, 16.41], [2.58, 1.86, 16.41], [2.58, 12.81, 16.41], [2.58, 5.51, 16.41], [3.82, 10.91, 16.43], [3.91, 3.67, 16.49], [1.33, 9.17, 18.16], [1.25, 1.93, 18.22], [0.0, 3.68, 18.24], [0.0, 10.98, 18.24], [0.0, 7.33, 18.24], [0.0, 0.03, 18.24], [1.25, 5.43, 18.25], [1.33, 12.79, 18.31], [3.91, 3.69, 19.98], [3.82, 11.05, 20.05], [2.58, 12.8, 20.06], [2.58, 5.5, 20.06], [2.58, 1.85, 20.06], [2.58, 9.15, 20.06], [3.82, 14.55, 20.08], [3.91, 7.31, 20.14], [1.33, 12.81, 21.81], [1.25, 5.57, 21.87], [0.0, 7.32, 21.89], [5.15, 0.02, 21.89], [5.15, 10.97, 21.89], [0.0, 3.67, 21.89], [1.25, 9.07, 21.9], [1.33, 1.83, 21.96], [3.91, 7.33, 23.63], [3.82, 0.09, 23.7], [2.58, 1.84, 23.71], [2.58, 9.14, 23.71], [2.58, 5.49, 23.71], [2.58, 12.79, 23.71], [3.82, 3.59, 23.73], [3.91, 10.95, 23.79], [1.32, 1.86, 25.44], [1.3, 9.21, 25.62], [0.02, 10.92, 25.5], [5.12, 3.66, 25.52], [0.05, 0.01, 25.48], [0.03, 7.3, 25.57], [1.23, 12.67, 25.46], [1.34, 5.46, 25.65], [4.09, 11.01, 27.34], [3.7, 3.71, 27.25], [2.5, 5.5, 27.51], [2.6, 12.76, 27.21], [2.77, 9.2, 27.44], [2.49, 1.77, 27.37], [3.78, 7.24, 27.36], [3.85, 14.59, 27.27], [1.09, 5.29, 29.2], [1.17, 13.12, 28.85], [4.59, 14.53, 29.31], [4.36, 6.57, 29.41], [5.12, 3.44, 28.94], [0.31, 11.16, 29.22], [1.08, 1.53, 29.15], [2.04, 9.64, 29.55], [4.56, 0.07, 49.42], [1.55, 1.59, 48.61], [2.96, 2.6, 48.47], [3.19, 0.99, 48.16], [1.52, 3.34, 48.16], [0.57, 2.12, 47.26], [1.72, 0.5, 47.26], [4.06, 2.26, 47.18], [3.01, 3.74, 47.17], [1.54, 3.27, 46.37], [3.13, 1.02, 46.37], [1.59, 1.63, 45.91], [3.02, 2.63, 45.66], [4.06, 14.32, 45.25], [0.66, 0.96, 44.3], [3.4, 2.9, 43.92], [4.84, 3.92, 43.66], [4.88, 2.29, 43.19], [1.59, 14.22, 43.2], [2.34, 3.28, 42.41], [3.4, 1.78, 42.41], [0.66, 3.49, 42.25], [3.03, 0.12, 42.25], [1.55, 14.2, 41.47], [4.84, 2.27, 41.47], [3.31, 2.84, 41.0], [4.75, 3.86, 40.74], [0.62, 0.94, 40.36], [2.38, 2.18, 39.39], [3.4, 13.85, 39.01], [4.84, 0.27, 38.75], [1.44, 3.51, 38.29], [3.31, 0.84, 38.29], [2.34, 14.23, 37.5], [5.12, 3.0, 37.5], [0.66, 14.44, 37.35], [4.75, 1.34, 37.35], [3.27, 0.82, 36.56], [1.41, 3.49, 36.56], [3.31, 13.79, 36.1], [4.75, 0.21, 35.83], [2.33, 2.16, 35.48], [4.08, 3.39, 34.51], [5.13, 0.45, 34.12], [1.4, 1.5, 33.88], [1.46, 14.45, 33.41], [5.02, 2.06, 33.42], [4.08, 0.82, 32.64], [0.02, 13.91, 32.59], [2.4, 1.06, 32.53], [1.28, 2.6, 32.5], [4.94, 2.04, 31.71], [1.49, 14.45, 31.69], [5.06, 0.37, 31.21], [1.31, 1.47, 31.12], [3.66, 3.06, 30.59], [2.84, 9.81, 49.42], [4.99, 11.33, 48.61], [1.24, 12.33, 48.47], [1.47, 10.72, 48.16], [4.96, 13.08, 48.16], [4.01, 11.85, 47.26], [5.15, 10.23, 47.26], [2.34, 11.99, 47.18], [1.29, 13.47, 47.17], [4.97, 13.01, 46.37], [1.41, 10.76, 46.37], [5.03, 11.36, 45.91], [1.3, 12.37, 45.66], [2.34, 9.46, 45.25], [4.09, 10.69, 44.3], [1.68, 12.63, 43.92], [3.12, 13.65, 43.66], [3.16, 12.03, 43.19], [5.02, 9.36, 43.2], [0.62, 13.01, 42.41], [1.68, 11.51, 42.41], [4.09, 13.22, 42.25], [1.31, 9.85, 42.25], [4.99, 9.34, 41.47], [3.12, 12.01, 41.47], [1.59, 12.58, 41.0], [3.03, 13.6, 40.74], [4.06, 10.67, 40.36], [0.66, 11.91, 39.39], [1.68, 8.99, 39.01], [3.13, 10.01, 38.75], [4.88, 13.25, 38.29], [1.59, 10.58, 38.29], [0.62, 9.36, 37.5], [3.4, 12.73, 37.5], [4.1, 9.57, 37.35], [3.03, 11.07, 37.35], [1.55, 10.55, 36.56], [4.84, 13.22, 36.56], [1.59, 8.93, 36.1], [3.03, 9.95, 35.83], [0.61, 11.88, 35.46], [2.38, 13.12, 34.5], [3.37, 10.21, 34.09], [4.82, 11.21, 33.85], [4.84, 9.57, 33.38], [3.29, 11.81, 33.35], [2.31, 10.61, 32.55], [3.37, 9.09, 32.59], [0.63, 10.75, 32.46], [4.75, 12.28, 32.46], [3.26, 11.83, 31.6], [4.78, 9.52, 31.66], [3.24, 10.15, 31.13], [4.74, 11.12, 31.05], [2.77, 13.45, 30.48], [1.12, 4.94, 49.42], [3.27, 6.46, 48.61], [4.68, 7.46, 48.47], [4.91, 5.85, 48.16], [3.24, 8.21, 48.16], [2.29, 6.98, 47.26], [3.44, 5.36, 47.26], [0.62, 7.13, 47.18], [4.73, 8.61, 47.17], [3.25, 8.14, 46.37], [4.84, 5.89, 46.37], [3.31, 6.49, 45.91], [4.74, 7.5, 45.66], [0.62, 4.59, 45.25], [2.37, 5.83, 44.3], [5.12, 7.77, 43.92], [1.41, 8.79, 43.66], [1.44, 7.16, 43.19], [3.31, 4.49, 43.2], [4.05, 8.14, 42.41], [5.12, 6.64, 42.41], [2.38, 8.35, 42.25], [4.75, 4.99, 42.25], [3.27, 4.47, 41.47], [1.4, 7.14, 41.47], [5.02, 7.71, 41.0], [1.31, 8.73, 40.74], [2.34, 5.8, 40.36], [4.09, 7.04, 39.39], [5.12, 4.12, 39.01], [1.41, 5.14, 38.75], [3.16, 8.38, 38.29], [5.03, 5.71, 38.29], [4.06, 4.49, 37.5], [1.69, 7.86, 37.5], [2.38, 4.7, 37.35], [1.31, 6.2, 37.35], [4.99, 5.69, 36.56], [3.12, 8.36, 36.56], [5.03, 4.06, 36.1], [1.32, 5.08, 35.83], [4.06, 7.02, 35.47], [0.65, 8.26, 34.49], [1.69, 5.34, 34.09], [3.13, 6.35, 33.87], [3.16, 4.71, 33.38], [1.61, 6.95, 33.39], [0.66, 5.74, 32.55], [1.68, 4.25, 32.56], [4.14, 5.9, 32.49], [3.06, 7.44, 32.5], [1.63, 6.96, 31.66], [3.16, 4.68, 31.64], [1.66, 5.34, 31.09], [3.17, 6.33, 31.08], [0.56, 8.19, 30.52]], "relaxed_positions_A": [[1.27, 12.86, 7.33], [1.35, 5.44, 7.16], [0.56, 7.34, 7.88], [0.57, 0.31, 7.96], [0.4, 11.06, 8.43], [0.59, 3.49, 7.89], [1.14, 9.34, 7.25], [1.19, 1.85, 6.58], [3.93, 7.31, 9.03], [3.77, 0.26, 9.1], [2.15, 1.86, 8.88], [2.4, 9.0, 9.01], [2.52, 5.51, 9.0], [2.58, 12.91, 9.13], [3.75, 3.54, 9.07], [3.58, 10.94, 9.34], [1.27, 1.91, 10.9], [1.24, 9.18, 10.96], [0.06, 11.02, 10.81], [5.08, 3.7, 10.9], [5.07, 0.11, 10.94], [0.01, 7.29, 10.93], [1.22, 12.85, 10.96], [1.34, 5.46, 11.0], [3.91, 11.01, 12.68], [3.82, 3.77, 12.75], [2.58, 5.52, 12.76], [2.58, 12.82, 12.76], [2.58, 9.17, 12.76], [2.58, 1.87, 12.76], [3.82, 7.27, 12.78], [3.91, 0.03, 12.84], [1.33, 5.53, 14.51], [1.25, 12.89, 14.57], [0.0, 0.04, 14.59], [5.15, 7.34, 14.59], [5.15, 3.69, 14.59], [5.15, 10.99, 14.59], [1.25, 1.79, 14.6], [1.33, 9.15, 14.66], [3.91, 0.05, 16.33], [3.82, 7.41, 16.4], [2.58, 9.16, 16.41], [2.58, 1.86, 16.41], [2.58, 12.81, 16.41], [2.58, 5.51, 16.41], [3.82, 10.91, 16.43], [3.91, 3.67, 16.49], [1.33, 9.17, 18.16], [1.25, 1.93, 18.22], [0.0, 3.68, 18.24], [0.0, 10.98, 18.24], [0.0, 7.33, 18.24], [0.0, 0.03, 18.24], [1.25, 5.43, 18.25], [1.33, 12.79, 18.31], [3.91, 3.69, 19.98], [3.82, 11.05, 20.05], [2.58, 12.8, 20.06], [2.58, 5.5, 20.06], [2.58, 1.85, 20.06], [2.58, 9.15, 20.06], [3.82, 14.55, 20.08], [3.91, 7.31, 20.14], [1.33, 12.81, 21.81], [1.25, 5.57, 21.87], [0.0, 7.32, 21.89], [5.15, 0.02, 21.89], [5.15, 10.97, 21.89], [0.0, 3.67, 21.89], [1.25, 9.07, 21.9], [1.33, 1.83, 21.96], [3.91, 7.33, 23.63], [3.82, 0.09, 23.7], [2.58, 1.84, 23.71], [2.58, 9.14, 23.71], [2.58, 5.49, 23.71], [2.58, 12.79, 23.71], [3.82, 3.59, 23.73], [3.91, 10.95, 23.79], [1.31, 1.86, 25.44], [1.3, 9.22, 25.61], [0.01, 10.93, 25.51], [5.1, 3.66, 25.54], [0.04, 0.01, 25.48], [0.04, 7.3, 25.57], [1.25, 12.67, 25.49], [1.34, 5.45, 25.67], [4.1, 11.0, 27.36], [3.69, 3.71, 27.29], [2.51, 5.51, 27.52], [2.61, 12.76, 27.24], [2.79, 9.17, 27.42], [2.48, 1.77, 27.39], [3.81, 7.22, 27.37], [3.86, 14.59, 27.3], [1.1, 5.29, 29.22], [1.17, 13.13, 28.88], [4.63, 14.5, 29.32], [4.34, 6.56, 29.43], [5.13, 3.44, 28.97], [0.34, 11.18, 29.26], [1.06, 1.52, 29.18], [2.04, 9.58, 29.55], [4.56, 0.06, 49.46], [1.55, 1.58, 48.65], [2.96, 2.59, 48.51], [3.19, 0.98, 48.2], [1.52, 3.33, 48.2], [0.57, 2.11, 47.3], [1.72, 0.49, 47.3], [4.06, 2.25, 47.22], [3.01, 3.73, 47.21], [1.54, 3.27, 46.41], [3.13, 1.02, 46.41], [1.59, 1.62, 45.95], [3.02, 2.62, 45.7], [4.06, 14.31, 45.29], [0.66, 0.95, 44.34], [3.4, 2.89, 43.96], [4.84, 3.91, 43.7], [4.88, 2.29, 43.23], [1.59, 14.22, 43.23], [2.34, 3.27, 42.44], [3.4, 1.77, 42.44], [0.66, 3.48, 42.29], [3.03, 0.11, 42.29], [1.55, 14.19, 41.5], [4.84, 2.26, 41.5], [3.31, 2.83, 41.04], [4.75, 3.85, 40.78], [0.62, 0.93, 40.4], [2.38, 2.17, 39.43], [3.4, 13.84, 39.05], [4.84, 0.26, 38.79], [1.44, 3.5, 38.33], [3.31, 0.83, 38.33], [2.34, 14.22, 37.54], [5.12, 2.99, 37.54], [0.66, 14.43, 37.39], [4.75, 1.33, 37.39], [3.27, 0.81, 36.6], [1.41, 3.48, 36.6], [3.31, 13.79, 36.14], [4.75, 0.2, 35.87], [2.34, 2.15, 35.51], [4.08, 3.38, 34.54], [5.13, 0.45, 34.15], [1.41, 1.5, 33.92], [1.47, 14.45, 33.44], [5.03, 2.06, 33.45], [4.09, 0.8, 32.67], [0.02, 13.91, 32.62], [2.41, 1.06, 32.56], [1.28, 2.59, 32.53], [4.95, 2.03, 31.74], [1.5, 14.45, 31.71], [5.06, 0.37, 31.22], [1.34, 1.48, 31.14], [3.65, 3.06, 30.61], [2.84, 9.8, 49.46], [4.99, 11.32, 48.65], [1.24, 12.32, 48.51], [1.47, 10.71, 48.2], [4.96, 13.07, 48.2], [4.01, 11.84, 47.3], [5.15, 10.22, 47.3], [2.34, 11.99, 47.22], [1.29, 13.46, 47.21], [4.97, 13.0, 46.41], [1.41, 10.75, 46.41], [5.03, 11.35, 45.95], [1.3, 12.36, 45.7], [2.34, 9.45, 45.29], [4.09, 10.68, 44.34], [1.68, 12.62, 43.96], [3.12, 13.65, 43.7], [3.16, 12.02, 43.23], [5.03, 9.35, 43.23], [0.62, 13.0, 42.44], [1.68, 11.5, 42.44], [4.09, 13.21, 42.29], [1.31, 9.84, 42.29], [4.99, 9.33, 41.5], [3.12, 12.0, 41.5], [1.59, 12.57, 41.04], [3.03, 13.59, 40.78], [4.06, 10.66, 40.4], [0.66, 11.9, 39.43], [1.68, 8.98, 39.05], [3.13, 10.0, 38.79], [4.88, 13.24, 38.33], [1.59, 10.57, 38.33], [0.62, 9.35, 37.54], [3.4, 12.72, 37.54], [4.1, 9.56, 37.39], [3.03, 11.06, 37.39], [1.55, 10.55, 36.6], [4.84, 13.21, 36.6], [1.59, 8.92, 36.14], [3.03, 9.94, 35.87], [0.62, 11.88, 35.49], [2.38, 13.12, 34.53], [3.38, 10.2, 34.13], [4.82, 11.21, 33.89], [4.85, 9.56, 33.43], [3.29, 11.81, 33.39], [2.31, 10.6, 32.59], [3.37, 9.09, 32.62], [0.63, 10.74, 32.5], [4.76, 12.26, 32.49], [3.27, 11.82, 31.63], [4.79, 9.51, 31.7], [3.25, 10.14, 31.16], [4.75, 11.12, 31.09], [2.79, 13.44, 30.49], [1.12, 4.93, 49.46], [3.27, 6.45, 48.65], [4.68, 7.45, 48.51], [4.91, 5.84, 48.2], [3.24, 8.2, 48.2], [2.29, 6.98, 47.3], [3.44, 5.35, 47.3], [0.62, 7.12, 47.22], [4.73, 8.6, 47.21], [3.25, 8.13, 46.41], [4.85, 5.88, 46.41], [3.31, 6.48, 45.95], [4.74, 7.49, 45.7], [0.62, 4.58, 45.29], [2.37, 5.82, 44.34], [5.12, 7.76, 43.96], [1.41, 8.78, 43.7], [1.44, 7.15, 43.23], [3.31, 4.48, 43.23], [4.05, 8.13, 42.44], [5.12, 6.64, 42.44], [2.38, 8.34, 42.29], [4.75, 4.98, 42.29], [3.27, 4.46, 41.5], [1.4, 7.13, 41.5], [5.03, 7.7, 41.04], [1.31, 8.72, 40.78], [2.34, 5.8, 40.4], [4.09, 7.04, 39.43], [5.12, 4.11, 39.05], [1.41, 5.13, 38.79], [3.16, 8.37, 38.33], [5.03, 5.7, 38.33], [4.06, 4.49, 37.54], [1.69, 7.85, 37.54], [2.38, 4.69, 37.39], [1.31, 6.19, 37.39], [4.99, 5.68, 36.6], [3.12, 8.35, 36.6], [5.03, 4.05, 36.14], [1.32, 5.07, 35.87], [4.06, 7.01, 35.51], [0.64, 8.24, 34.53], [1.69, 5.34, 34.13], [3.14, 6.34, 33.91], [3.17, 4.7, 33.41], [1.61, 6.94, 33.43], [0.66, 5.73, 32.59], [1.68, 4.24, 32.59], [4.14, 5.9, 32.53], [3.06, 7.43, 32.54], [1.63, 6.95, 31.7], [3.17, 4.67, 31.67], [1.66, 5.33, 31.13], [3.17, 6.32, 31.11], [0.57, 8.17, 30.56]], "largest_force_eV_per_A": 0.023}, "notes_on_the_results": {"warnings": ["Alone, the slab of NiSi₃P₄ has states deep in its gap, as a face that isn't fully reconstructed does. Its bare levels, the dipole and the work may therefore be far from a real surface's, and so may the line-up where the crystals hardly bond.", "Alone, the slab of B₆As has states deep in its gap, as a face that isn't fully reconstructed does. Its bare levels, the dipole and the work may therefore be far from a real surface's, and so may the line-up where the crystals hardly bond.", "The joined cell has next to no gap in r²SCAN, so the offsets depend on how the states there are filled."]}, "run_times": ["structure search with the learned potential PET-MAD and D3 (272 atoms): 568 s on 16 vCPUs (AMD EPYC).", "r²SCAN+rVV10 potentials and edges of a bulk crystal in our DFT code, 2 runs (8 to 14 atoms): 6 to 7 s each on 16 vCPUs (AMD EPYC, Intel Xeon).", "HSE06 band edges of a bulk crystal in our DFT code, 2 runs (8 to 14 atoms): 7 to 8 s each on 16 vCPUs (AMD EPYC).", "r²SCAN+rVV10 relaxation of a slab in our DFT code, 3 runs (104 to 272 atoms): 214 to 903 s each on 16 vCPUs (Intel Xeon).", "r²SCAN+rVV10 single point of a slab in our DFT code, 3 runs (104 to 272 atoms): 62 to 286 s each on 16 vCPUs (Intel Xeon)."]}